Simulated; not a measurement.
{"formula": "ScMo2O7F", "space_group": "P2/c", "property": "phonon spectrum", "method": {"name": "harmonic phonons by finite displacements in r²SCAN", "program": "The DFT code for the forces and phonopy 4.13 for the interpolation, with our own scripts for the force constants and sums", "known_error": "In our tests of r²SCAN on insulators without moments, the highest optical frequency at Γ, without any longitudinal shift, was typically 1.3% from the measured one (91 crystals) and the entropy at 298 K 1.2% (62), with nine in ten within about 6 and 4%, but one soft polar mode was 30% too low."}, "notes": ["The force constants are from frozen waves at 8 distinct wavevectors, on a superlattice that is at least 8 Å across.", "The LO–TO splitting is from Born charges and ε∞ found by perturbation theory with r²SCAN.", "The optical frequencies at Γ are without the shift of the longitudinal modes.", "On a superlattice under 10 Å across the displacements may be off by 5% or more, since it has few of the long waves on which they rest.", "The sums over the modes are given whether or not the crystal survives to each temperature, and leave out anharmonicity and thermal expansion.", "An instability between the calculated wavevectors could be missed, as could a weak one to a uniform strain.", "The Debye temperature is that of a Debye spectrum with the same mean frequency, and can lie far from the usual one, which rests on the sound waves.", "The dispersion's lines are in the reciprocal axes of the conventional cell, and run from Γ up to the wave that doubles the primitive cell. A point with * is interpolated, which is least sure for the lowest branches, and can make a real mode imaginary. At ζ = 0 the longitudinal modes have their shift for that direction. On a superlattice under 10 Å across, a low mode with * can be off by half or more, as one was in our test of HfVGe.", "Wavevectors q are in the reciprocal axes of the conventional cell.", "The remaining notes are on the crystal's structure and ground state.", "The gap in r²SCAN is typically 20 to 30% too narrow, by our tests."], "values": {"has_imaginary_modes": false, "highest_frequency_cm-1": 1023, "optical_frequencies_at_gamma_cm-1": [86, 87, 103, 124, 126, 134, 143, 150, 154, 158, 158, 164, 189, 194, 206, 222, 228, 240, 241, 243, 248, 253, 268, 275, 278, 286, 288, 289, 308, 308, 324, 324, 345, 346, 349, 355, 356, 364, 370, 385, 402, 410, 426, 429, 441, 441, 460, 498, 509, 550, 700, 733, 735, 769, 833, 852, 865, 870, 870, 914, 927, 929, 938], "highest_longitudinal_frequency_at_gamma_cm-1": 1000, "frequencies_at_zone_boundary_cm-1": {"q = (0, 0, 1/2)": [47, 47, 57, 57, 102, 102, 121, 121, 135, 135, 152, 152, 157, 157, 175, 175, 203, 203, 225, 225, 240, 240, 260, 260, 261, 261, 276, 276, 299, 299, 308, 308, 320, 320, 343, 343, 352, 352, 357, 357, 363, 363, 399, 399, 420, 420, 441, 441, 450, 450, 499, 499, 716, 716, 733, 733, 835, 835, 864, 864, 870, 870, 925, 925, 934, 934], "q = (0, 1/2, 0)": [52, 75, 75, 86, 111, 122, 123, 130, 132, 134, 145, 149, 153, 161, 168, 173, 178, 192, 213, 220, 228, 232, 235, 246, 268, 272, 278, 282, 290, 298, 298, 309, 312, 324, 331, 340, 343, 344, 352, 364, 364, 365, 375, 406, 430, 438, 441, 441, 466, 473, 501, 552, 553, 693, 710, 764, 764, 784, 852, 869, 872, 881, 913, 934, 957, 998], "q = (1/2, 0, 0)": [52, 79, 85, 95, 96, 110, 124, 130, 135, 136, 154, 159, 167, 181, 184, 187, 196, 199, 206, 210, 232, 232, 235, 242, 256, 260, 267, 268, 278, 283, 316, 334, 345, 347, 352, 362, 370, 371, 387, 389, 390, 398, 407, 421, 422, 423, 427, 455, 475, 488, 516, 518, 541, 665, 710, 728, 754, 769, 873, 879, 902, 908, 1003, 1003, 1014, 1022], "q = (0, 1/2, 1/2)": [61, 61, 102, 102, 107, 107, 119, 119, 129, 129, 150, 150, 160, 160, 177, 177, 193, 193, 223, 223, 224, 224, 235, 235, 270, 270, 282, 282, 284, 284, 302, 302, 316, 316, 337, 337, 349, 349, 356, 356, 363, 363, 381, 381, 440, 440, 441, 441, 485, 485, 515, 515, 635, 635, 735, 735, 783, 783, 859, 859, 878, 878, 919, 919, 979, 979], "q = (1/2, 0, 1/2)": [71, 71, 95, 95, 111, 111, 115, 115, 149, 149, 159, 159, 170, 170, 184, 184, 199, 199, 212, 212, 218, 218, 223, 223, 261, 261, 277, 277, 301, 301, 318, 318, 338, 338, 362, 362, 370, 370, 389, 389, 399, 399, 411, 411, 423, 423, 445, 445, 482, 482, 501, 501, 621, 621, 719, 719, 760, 760, 876, 876, 905, 905, 1003, 1003, 1018, 1018], "q = (1/2, 1/2, 1/2)": [74, 74, 106, 106, 115, 115, 146, 146, 148, 148, 154, 154, 170, 170, 180, 180, 193, 193, 198, 198, 218, 218, 223, 223, 248, 248, 263, 263, 301, 301, 313, 313, 337, 337, 348, 348, 370, 370, 383, 383, 405, 405, 425, 425, 432, 432, 458, 458, 486, 486, 518, 518, 602, 602, 724, 724, 744, 744, 879, 879, 921, 921, 1003, 1003, 1018, 1018], "q = (1/2, 1/2, 0)": [89, 89, 90, 104, 107, 109, 143, 146, 148, 157, 160, 161, 165, 166, 169, 181, 186, 186, 199, 205, 207, 208, 221, 230, 249, 262, 269, 284, 290, 293, 306, 317, 336, 344, 348, 361, 365, 369, 390, 391, 392, 402, 413, 422, 429, 431, 460, 463, 472, 493, 505, 542, 553, 662, 710, 712, 739, 757, 876, 881, 919, 924, 1003, 1004, 1012, 1023]}, "dispersion_cm-1": {"(ζ, 0, 0)": {"ζ = 0": [0, 0, 0, 86, 87, 103, 123, 126, 134, 146, 150, 154, 158, 158, 164, 189, 194, 206, 222, 228, 241, 241, 243, 248, 253, 268, 275, 278, 286, 288, 289, 308, 308, 324, 324, 345, 346, 349, 355, 356, 370, 377, 400, 402, 410, 426, 429, 441, 460, 487, 498, 509, 550, 700, 733, 735, 769, 833, 865, 870, 870, 901, 927, 929, 938, 999], "ζ = 1/4*": [49, 58, 99, 104, 113, 115, 123, 137, 144, 149, 152, 163, 166, 171, 172, 188, 199, 208, 212, 213, 239, 239, 246, 250, 256, 264, 272, 279, 282, 284, 284, 293, 317, 335, 336, 351, 367, 367, 371, 373, 384, 386, 393, 394, 404, 425, 427, 458, 467, 491, 508, 511, 546, 677, 715, 730, 761, 790, 869, 880, 907, 913, 959, 960, 977, 1011], "ζ = 1/2": [52, 79, 85, 95, 96, 110, 124, 130, 135, 136, 154, 159, 167, 181, 184, 187, 196, 199, 206, 210, 232, 232, 235, 242, 256, 260, 267, 268, 278, 283, 316, 334, 345, 347, 352, 362, 370, 371, 387, 389, 390, 398, 407, 421, 422, 423, 427, 455, 475, 488, 516, 518, 541, 665, 710, 728, 754, 769, 873, 879, 902, 908, 1003, 1003, 1014, 1022]}, "(0, ζ, 0)": {"ζ = 0": [0, 0, 0, 86, 87, 103, 123, 126, 134, 143, 150, 154, 158, 161, 164, 189, 197, 206, 222, 228, 240, 243, 248, 251, 253, 268, 278, 286, 288, 289, 301, 308, 324, 324, 326, 345, 346, 352, 355, 364, 370, 385, 387, 402, 410, 426, 441, 441, 448, 460, 498, 550, 572, 700, 733, 735, 769, 835, 851, 865, 870, 879, 914, 929, 938, 1000], "ζ = 1/4*": [32, 47, 80, 87, 89, 108, 111, 122, 137, 137, 152, 155, 157, 159, 163, 179, 192, 207, 218, 221, 230, 239, 239, 249, 262, 278, 278, 281, 287, 291, 306, 311, 313, 324, 327, 339, 344, 350, 352, 365, 365, 374, 377, 404, 425, 432, 441, 441, 462, 462, 500, 550, 563, 702, 716, 741, 778, 804, 851, 867, 872, 880, 913, 932, 949, 999], "ζ = 1/2": [52, 75, 75, 86, 111, 122, 123, 130, 132, 134, 145, 149, 153, 161, 168, 173, 178, 192, 213, 220, 228, 232, 235, 246, 268, 272, 278, 282, 290, 298, 298, 309, 312, 324, 331, 340, 343, 344, 352, 364, 364, 365, 375, 406, 430, 438, 441, 441, 466, 473, 501, 552, 553, 693, 710, 764, 764, 784, 852, 869, 872, 881, 913, 934, 957, 998]}, "(0, 0, ζ)": {"ζ = 0": [0, 0, 0, 86, 87, 103, 123, 126, 134, 143, 150, 154, 158, 159, 164, 189, 194, 210, 222, 228, 241, 243, 248, 253, 266, 275, 278, 286, 288, 289, 308, 308, 324, 324, 340, 346, 349, 354, 355, 356, 365, 370, 402, 402, 410, 426, 429, 441, 441, 460, 498, 509, 700, 729, 733, 735, 833, 836, 864, 865, 870, 870, 924, 927, 929, 938], "ζ = 1/4*": [24, 28, 55, 68, 89, 100, 122, 127, 140, 144, 145, 153, 157, 158, 167, 186, 195, 209, 223, 227, 240, 241, 251, 255, 265, 271, 276, 279, 294, 296, 303, 314, 320, 323, 341, 346, 349, 354, 355, 358, 363, 368, 395, 406, 411, 427, 435, 441, 441, 458, 498, 505, 705, 726, 732, 734, 833, 836, 864, 865, 870, 870, 924, 926, 931, 937], "ζ = 1/2": [47, 47, 57, 57, 102, 102, 121, 121, 135, 135, 152, 152, 157, 157, 175, 175, 203, 203, 225, 225, 240, 240, 260, 260, 261, 261, 276, 276, 299, 299, 308, 308, 320, 320, 343, 343, 352, 352, 357, 357, 363, 363, 399, 399, 420, 420, 441, 441, 450, 450, 499, 499, 716, 716, 733, 733, 835, 835, 864, 864, 870, 870, 925, 925, 934, 934]}}, "density_of_states": {"bin_width_cm-1": 100, "percent_of_modes": [5, 22, 19, 19, 11, 3, 2, 6, 4, 7, 2]}, "mean_frequency_cm-1": 393, "mean_frequency_by_element_cm-1": {"Sc": 270, "Mo": 290, "O": 459, "F": 258}, "debye_temperature_of_the_mean_frequency_K": 753, "widest_gap_cm-1": 14, "branch_groups": [{"branches": 58, "range_cm-1": [0, 837], "kinetic_energy_percent": {"O": 60, "Mo": 19, "F": 10, "Sc": 10}}, {"branches": 8, "range_cm-1": [851, 1023], "kinetic_energy_percent": {"O": 88, "Mo": 12}}], "zero_point_energy_meV_per_atom": 73.0, "vibrational_free_energy_meV_per_atom": {"50 K": 73, "100 K": 72, "200 K": 63, "298 K": 47, "600 K": -36, "1000 K": -201}, "vibrational_entropy_J_per_K_mol_atoms": {"50 K": 1.0, "100 K": 4.4, "200 K": 12.1, "298 K": 18.7, "600 K": 33.3, "1000 K": 45.3}, "isochoric_heat_capacity_J_per_K_mol_atoms": {"50 K": 2.5, "100 K": 7.7, "200 K": 14.7, "298 K": 18.4, "600 K": 22.7, "1000 K": 24.0}, "isochoric_specific_heat_at_298_K_J_per_g_K": 0.549, "mean_on_site_force_constant_N_per_m": {"Sc": 224, "Mo": 797, "O": 268, "F": 101}, "rms_displacement_along_one_axis_at_298_K_Å": {"Sc": 0.07, "Mo": 0.065, "O": 0.095, "F": 0.116}, "rms_displacement_along_one_axis_at_0_K_Å": {"Sc": 0.041, "Mo": 0.032, "O": 0.059, "F": 0.068}, "rms_displacement_by_axis_at_298_K_Å": {"Sc": {"a": 0.064, "b": 0.072, "c": 0.073}, "Mo": {"a": 0.073, "b": 0.064, "c": 0.057}, "O": {"a": 0.106, "b": 0.091, "c": 0.086}, "F": {"a": 0.068, "b": 0.134, "c": 0.133}}}, "structure": {"cell": {"a": 4.054, "b": 6.325, "c": 11.219, "beta": 90.32}, "sites": [["Sc", "2e", 0, 0.2154, 0.25], ["Mo", "4g", 0.0908, 0.3185, 0.5927], ["O", "2e", 0, 0.5608, 0.25], ["O", "4g", 0.0018, 0.3458, 0.069], ["O", "4g", 0.0153, 0.0574, 0.6325], ["O", "4g", 0.4875, 0.3334, 0.9046], ["F", "2f", 0.5, 0.2138, 0.25]], "relaxed_in": "r²SCAN", "starting_structure": "a guess, made by putting other elements into another crystal's structure, and relaxing or resizing it with learned potentials"}, "ground_state": {"method": "r²SCAN", "program": "dft", "energy_above_hull_meV_per_atom": 0, "magnetic_order": "none"}, "notes_on_the_results": {"notes": ["The zone's boundary is listed only where a wave doubles the cell. The softest mode there has 54% of its kinetic energy on Mo, 31% on O and 11% on Sc, and moves the atoms mostly along a."]}, "run_times": {"this_property": ["r²SCAN single point (22 atoms, 64 k-points): 22 s on 4 vCPUs (AMD EPYC).", "r²SCAN single point, 156 runs: from 8 s (22 atoms, 64 k-points) to 45 s (44 atoms, 32 k-points) on 16 vCPUs, summing to 57 min.", "r²SCAN DFPT permittivity and Born charges with their ground state (22 atoms, 30 k-points, further k-points of its own for the field's response): 15 s on 16 vCPUs (AMD EPYC).", "phonopy, phonon spectrum and thermal properties from given force constants (22 atoms): 7 s on 4 vCPUs (AMD EPYC).", "phonopy, phonon density of states from given force constants (22 atoms): 3 s on 4 vCPUs (AMD EPYC).", "phonopy, phonon dispersion from given force constants (22 atoms): 2 s on 4 vCPUs (AMD EPYC).", "Together these used 15 vCPU-hours."]}}